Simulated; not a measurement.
{"formula": "Ba3Rh", "space_group": "C2/m", "property": "Bader charges", "method": {"name": "r²SCAN+rVV10, with Bader's analysis of the density", "program": "our DFT code", "known_error": "In our tests on over 100 crystals, our DFT code's and VASP's mean charges of an element differed by 0.01 e in the median, and by about 0.3 e at most, in perchlorates, where our DFT code's match a calculation with all the electrons."}, "notes": ["Sites are numbered by element in the order of the structure's list, and are given only where an element's atoms differ by 0.05 e or more.", "A Bader charge is not an oxidation state: in a salt it's usually smaller, and in an alloy it also counts how the atoms share the space.", "Our own script averages the atoms' charges, and gives any maximum of the density on a bond between two like atoms of a non-metal or metalloid to those atoms."], "caution": "Some of these results are doubtful; see the notes after them.", "structure": {"cell": {"a": 7.757, "b": 13.459, "c": 7.74, "beta": 109.66}, "sites": [["Ba", "4i", 0.2269, 0, 0.2337], ["Ba", "8j", 0.2496, 0.175, 0.7709], ["Rh", "4g", 0, 0.1669, 0]], "relaxed_in": "r²SCAN+rVV10", "starting_structure": "a guess, made by putting other elements into another crystal's structure, and relaxing or resizing it with learned potentials"}, "values": {"mean_charges_e": null}, "ground_state": {"method": "r²SCAN+rVV10", "program": "our DFT code", "energy_above_hull_meV_per_atom": 0, "magnetic_order": "ferromagnetic", "kind_of_order_is_decided_in_this_method": false}, "notes_on_the_results": {"notes": ["A run for this analysis departs from the ground state's: a moment differs by 0.31 μB. So one of the two isn't converged, or they are in different states. For that reason its figures, which follow, don't count as the crystal's values.", "Bader charges, in e, as each element's mean: Ba +0.64 and Rh −1.83.", "The density has maxima away from the nuclei, whose 0.10 electrons per formula unit belong to no atom.", "Where an element's atoms differ, their charges by site are: Ba1 +0.70 and Ba2 +0.61.", "The atoms' regions have mean volumes, in Å³, of: Ba 48.8 and Rh 40.8.", "The remaining notes are on the crystal's structure and ground state.", "The magnetic order is undecided, since no order with opposed spins was tried. DFT often gives a metal weak moments that the real one lacks, so this one's may not be real."]}, "run_times": {"this_property": ["Our DFT code, r²SCAN+rVV10 single point with Bader charges (8 atoms, 294 k-points, spin-polarised): 4.6 min on 16 vCPUs (AMD EPYC)."]}}